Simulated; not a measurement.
{"reaction": "GeH4 + CH3OH → GeH3OCH3 + H2", "what": "Protolysis in the gas: the CH3O of CH3OH takes the place of H on Ge, and that leaves with its H.", "about": "One reaction of two uncharged molecules in the gas. The first is a precursor for atomic layer or chemical vapour deposition, a fragment of one or the product of its earlier exchanges, and the other a co-reactant, etchant, by-product or radical that it may meet. Such reactions run where doses overlap, and are only analogues of those on a surface. The reaction was listed by rule, so the same pair may react faster in another way, and its molecules may never have been made. Each is taken as a monomer, though some, such as BH3 and many of Al's, dimerise. Formulas show which atoms are joined, and no multiple bonds.", "method": {"program": "PySCF 2.15.1, in Gaussian basis sets with density fitting. Elements beyond Kr have scalar-relativistic core potentials, and lighter ones no relativity.", "search": "The learned potential OrbMol-v2 searched each molecule's shapes, conformers and spins. It sought the path from random guesses with the bonds half made, and by drawing the free molecules together, and followed each saddle down on both sides. Isomers of one complex are taken to interconvert freely.", "structures": "The lowest few forms of each molecule and the lowest path's saddles were relaxed in ωB97X-D3(BJ), in def2-TZVP with def2-SVP on C and H. So were that path's intermediates, and the reactants' complex and the deepest one where the potential binds them by over 34 kJ/mol, in one whole spin. That functional also gave the harmonic vibrations (by finite differences), the dipoles, the Mayer bond orders and the Hirshfeld charges, whose free atoms are spherical, spin-restricted Hartree–Fock ones.", "energies": "Single points on those structures in def2-TZVPD, with no counterpoise correction. ωB97M-V is the main method, and each molecule has the spin that is lowest in it. Open shells are unrestricted, and so is a singlet saddle, pair's complex or molecule with a partly filled d shell, where ωB97X-D3(BJ) finds that lower. Those states were tested for stability only in that functional, from which the others start. The d⁰ molecules of Cr, Ru and Os were tested too, unless a doubt says otherwise, but are taken as open shells only where all four functionals prefer that by 8 kJ/mol or more, since exact exchange favours it. Other singlet molecules are restricted and untested. r²SCAN has no exact exchange, and usually puts barriers too low. Spin–orbit coupling is left out, but for the levels of free O, OH and halogen atoms, which are from separate first-order PBE0 runs in our DFT code.", "CCSD(T)": "On restricted Hartree–Fock orbitals with a frozen core, in def2-TZVPP, plus MP2's change on going to def2-QZVPP. It isn't extrapolated to a complete basis. Transition metals' outer s and p shells, and the d shells of Ga to Br and In to I, are correlated in these valence bases with no counterpoise correction, which overbinds their saddles and complexes (by up to 26 kJ/mol, or 39%, in a few tests in MP2).", "thermal_terms": "Ideal gases at 1 bar, of rigid rotors with unscaled harmonic vibrations, each in one conformer. The entropy of modes under about 100 cm⁻¹ is damped by Grimme's formula. All the methods share these terms.", "rates": "Transition-state theory from the free reactants over each saddle, with Eckart's tunnelling. That is in series with their meeting, as hard spheres 5 Å across, and with the products' parting, by detailed balance with such a meeting (or for a single product, with its falling apart at kT/h). They're forward rates, in the limit of high pressure, with any complex in a steady state. An error of 10 kJ/mol changes one eightfold at 300 °C. The shared entropies' error can be tenfold too, and isn't in the spread."}, "known_errors": ["Against measurements on small molecules, ωB97M-V missed three of our five marks. Its reaction enthalpies are off by 7 kJ/mol on average (8%) in 27 cases with no transition metal, which passed, and by 20 (24%) in 14 with one, which missed. Its 16 rates of abstraction are off threefold on average, which passed. Its 12 other rates are off twentyfold, and their changes between like cases by 106%, which missed. The worst are its only two of transition metals: Ti(NMe2)4 with NH3 is ten million times too slow, for no known reason, and Fe(CO)4 with H2, which changes spin, 20,000 times too fast. Its 20 activation energies are off by 7 kJ/mol (42%), which missed. In that order CCSD(T), which lacks that Ti case, is off by 6%, 16%, elevenfold, eightfold and 21%. Four more cases have no calculated rate. Nearly all the rates are of silanes and germanes, and none is of Mo, W, Ru, Rh or Ir, nor of an exchange between centres, a silylation, an addition to an oxo or a transfer of O.", "In 47 random cases with a rate, most of them small, a separate search from other random starts gave one over ten times higher in 1 (2%), by 300,000 times, and over ten times lower in 2.", "DFT refines only the potential's lowest saddle for a stage, unless that fails. "], "molecules": {"GeH4": {"spin": "singlet", "reacting_bonds": ["Ge–H 1.53 Å, order 0.96"], "charges_e": ["Ge +0.24"], "dipole_D": 0.0, "symmetry_number": 12}, "CH3OH": {"spin": "singlet", "reacting_bonds": ["H–O 0.96 Å, order 0.98"], "dipole_D": 1.78, "symmetry_number": 1}, "GeH3OCH3": {"spin": "singlet", "reacting_bonds": ["Ge–O 1.78 Å, order 0.99"], "charges_e": ["Ge +0.38"], "dipole_D": 1.27, "symmetry_number": 1}, "H2": {"spin": "singlet", "reacting_bonds": ["H–H 0.76 Å, order 1.00"], "dipole_D": 0.0, "symmetry_number": 2}}, "reaction_enthalpy_at_298_K_kJ_mol": {"ωB97M-V": -11.8, "PW6B95-D3(BJ)": -12.1, "PBE0-D3(BJ)": -6.4, "r²SCAN-D4": -16.2, "CCSD(T)": -13.3, "range": "9.8 kJ/mol, 82% of their mean size", "signs": "agree"}, "of_which_zero_point_kJ_mol": -15.3, "reaction_entropy_at_298_K_J_mol_K": -17.3, "ωB97M-V_reaction_free_energy_at_1_bar_kJ_mol": {"100 °C": -5.3, "200 °C": -3.9, "300 °C": -2.8, "400 °C": -2.0}, "paths": [{"whole_spin": "singlet", "tries": 192, "path": "The lowest found. A lower one may exist.", "stages": [{"saddle_between": "the reactants' complex and the products' complex, by descents in DFT", "imaginary_mode_cm-1": "1313i", "enthalpy_over_the_free_reactants_at_298_K_kJ_mol": {"ωB97M-V": 174.1, "PW6B95-D3(BJ)": 174.0, "PBE0-D3(BJ)": 165.1, "r²SCAN-D4": 158.0, "CCSD(T)": 181.8, "range": "23.8 kJ/mol, 14% of their mean size", "signs": "agree"}, "of_which_zero_point_kJ_mol": -5.9, "entropy_at_298_K_J_mol_K": -127.8, "parting": ["Ge–H 1.93 Å, order 0.49", "H–O 1.14 Å, order 0.51"], "forming": ["Ge–O 2.01 Å, order 0.52", "H–H 1.11 Å, order 0.44"], "other_bonds_between_the_two": ["Ge–H 2.04 Å, order 0.13"], "charge_on_the_first_reactants_atoms_e": -0.04, "structure_Å": "Ge 0.00 0.00 0.00; H -0.42 1.47 -0.12; H 1.50 -0.25 0.18; H -0.15 0.20 1.92; H -0.40 -0.66 -1.35; C -2.67 -1.21 0.52; H -2.77 -1.36 -0.56; H -3.21 -2.01 1.04; H -3.11 -0.23 0.79; O -1.29 -1.26 0.88; H -0.91 -0.59 1.73"}]}], "rates": {"°C": [100, 200, 300, 400], "log10_rate_constant_cm3_per_molecule_and_s": {"ωB97M-V": [-36.9, -31.8, -28.4, -26.0], "PW6B95-D3(BJ)": [-36.9, -31.8, -28.4, -26.0], "PBE0-D3(BJ)": [-35.6, -30.8, -27.6, -25.3], "r²SCAN-D4": [-34.6, -30.0, -27.0, -24.8], "CCSD(T)": [-38.0, -32.7, -29.1, -26.6], "range": [3.4, 2.7, 2.1, 1.8]}, "ωB97M-V_log10_chance_per_collision": [-27.5, -22.5, -19.2, -16.8], "ωB97M-V_limited_at_300_°C_by": "a saddle", "ωB97M-V_tunnelling_factor_at_the_highest_saddle": [4.0, 2.2, 1.7, 1.4]}, "run_times": ["search over shapes, conformers and spins, with the learned potential OrbMol-v2, 4 runs (2 to 9 atoms): 10 to 18 s each on 4 vCPUs (AMD EPYC, Intel Xeon).", "ωB97X-D3(BJ) relaxations and vibrations, and single points in four functionals, in PySCF, 4 runs (2 to 9 atoms): 8 to 129 s each on 4 vCPUs (AMD EPYC).", "search for a reaction's path, with the learned potential OrbMol-v2, 2 runs (11 atoms): 270 to 313 s each on 16 vCPUs (AMD EPYC).", "ωB97X-D3(BJ) saddle search and vibrations, and single points in four functionals, in PySCF (11 atoms): 482 s on 4 vCPUs (AMD EPYC).", "CCSD(T) in a triple-zeta basis, and MP2 in that and a quadruple-zeta one, in PySCF, 2 runs (9 to 11 atoms): 146 s each on 8 vCPUs (AMD EPYC, Intel Xeon).", "CCSD(T) in a triple-zeta basis, and MP2 in that and a quadruple-zeta one, in PySCF, 3 runs (2 to 6 atoms): 4 to 44 s each on 4 vCPUs (AMD EPYC)."]}